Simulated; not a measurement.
{"reaction": "Al(CH3CH(CH3)O)(CH3)2 + AlCl3 → Al(CH3)2Cl + Al(CH3CH(CH3)O)Cl2", "what": "Exchange of ligands in the gas: CH3CH(CH3)O on Al changes places with Cl on the Al of AlCl3.", "abbreviations": {"CH3CH(CH3)O": "isopropoxide"}, "about": "One reaction of two uncharged molecules in the gas. The first is a precursor for atomic layer or chemical vapour deposition, a fragment of one or the product of its earlier exchanges, and the other a co-reactant, etchant, by-product or radical that it may meet. Such reactions run where doses overlap, and are only analogues of those on a surface. The reaction was listed by rule, so the same pair may react faster in another way, and its molecules may never have been made. Each is taken as a monomer, though some, such as BH3 and many of Al's, dimerise. Formulas show which atoms are joined, and no multiple bonds.", "method": {"program": "PySCF 2.15.1, in Gaussian basis sets with density fitting. Elements beyond Kr have scalar-relativistic core potentials, and lighter ones no relativity.", "search": "The learned potential OrbMol-v2 searched each molecule's shapes, conformers and spins. It sought the path from random guesses with the bonds half made, and by drawing the free molecules together, and followed each saddle down on both sides. Isomers of one complex are taken to interconvert freely.", "structures": "The lowest few forms of each molecule and the lowest path's saddles were relaxed in ωB97X-D3(BJ), in def2-TZVP with def2-SVP on C and H. So were that path's intermediates, and the reactants' complex and the deepest one where the potential binds them by over 34 kJ/mol, in one whole spin. That functional also gave the harmonic vibrations (by finite differences), the dipoles, the Mayer bond orders and the Hirshfeld charges, whose free atoms are spherical, spin-restricted Hartree–Fock ones.", "energies": "Single points on those structures in def2-TZVPD, with no counterpoise correction. ωB97M-V is the main method, and each molecule has the spin that is lowest in it. Open shells are unrestricted, and so is a singlet saddle, pair's complex or molecule with a partly filled d shell, where ωB97X-D3(BJ) finds that lower. Those states were tested for stability only in that functional, from which the others start. The d⁰ molecules of Cr, Ru and Os were tested too, unless a doubt says otherwise, but are taken as open shells only where all four functionals prefer that by 8 kJ/mol or more, since exact exchange favours it. Other singlet molecules are restricted and untested. r²SCAN has no exact exchange, and usually puts barriers too low. Spin–orbit coupling is left out, but for the levels of free O, OH and halogen atoms, which are from separate first-order PBE0 runs in our DFT code.", "CCSD(T)": "On restricted Hartree–Fock orbitals with a frozen core, in def2-TZVPP, plus MP2's change on going to def2-QZVPP. It isn't extrapolated to a complete basis. Transition metals' outer s and p shells, and the d shells of Ga to Br and In to I, are correlated in these valence bases with no counterpoise correction, which overbinds their saddles and complexes (by up to 26 kJ/mol, or 39%, in a few tests in MP2).", "thermal_terms": "Ideal gases at 1 bar, of rigid rotors with unscaled harmonic vibrations, each in one conformer. The entropy of modes under about 100 cm⁻¹ is damped by Grimme's formula. All the methods share these terms.", "rates": "Transition-state theory from the free reactants over each saddle, with Eckart's tunnelling. That is in series with their meeting, as hard spheres 5 Å across, and with the products' parting, by detailed balance with such a meeting (or for a single product, with its falling apart at kT/h). They're forward rates, in the limit of high pressure, with any complex in a steady state. An error of 10 kJ/mol changes one eightfold at 300 °C. The shared entropies' error can be tenfold too, and isn't in the spread."}, "known_errors": ["Against measurements on small molecules, ωB97M-V missed three of our five marks. Its reaction enthalpies are off by 7 kJ/mol on average (8%) in 27 cases with no transition metal, which passed, and by 20 (24%) in 14 with one, which missed. Its 16 rates of abstraction are off threefold on average, which passed. Its 12 other rates are off twentyfold, and their changes between like cases by 106%, which missed. The worst are its only two of transition metals: Ti(NMe2)4 with NH3 is ten million times too slow, for no known reason, and Fe(CO)4 with H2, which changes spin, 20,000 times too fast. Its 20 activation energies are off by 7 kJ/mol (42%), which missed. In that order CCSD(T), which lacks that Ti case, is off by 6%, 16%, elevenfold, eightfold and 21%. Four more cases have no calculated rate. Nearly all the rates are of silanes and germanes, and none is of Mo, W, Ru, Rh or Ir, nor of an exchange between centres, a silylation, an addition to an oxo or a transfer of O.", "In 47 random cases with a rate, most of them small, a separate search from other random starts gave one over ten times higher in 1 (2%), by 300,000 times, and over ten times lower in 2.", "DFT refines only the potential's lowest saddle for a stage, unless that fails. "], "molecules": {"Al(CH3CH(CH3)O)(CH3)2": {"spin": "singlet", "reacting_bonds": ["Al–O 1.70 Å, order 1.14"], "charges_e": ["Al +0.61"], "dipole_D": 0.99, "symmetry_number": 1}, "AlCl3": {"spin": "singlet", "reacting_bonds": ["Al–Cl 2.07 Å, order 1.27"], "charges_e": ["Al +0.54"], "dipole_D": 0.0, "symmetry_number": 6}, "Al(CH3)2Cl": {"spin": "singlet", "reacting_bonds": ["Al–Cl 2.11 Å, order 1.14"], "charges_e": ["Al +0.58"], "dipole_D": 2.18, "symmetry_number": 2}, "Al(CH3CH(CH3)O)Cl2": {"spin": "singlet", "reacting_bonds": ["Al–O 1.67 Å, order 1.27"], "charges_e": ["Al +0.59"], "dipole_D": 2.37, "symmetry_number": 1}}, "reaction_enthalpy_at_298_K_kJ_mol": {"ωB97M-V": -15.6, "PW6B95-D3(BJ)": -16.8, "PBE0-D3(BJ)": -16.4, "r²SCAN-D4": -15.3, "CCSD(T)": -13.7, "range": "3.1 kJ/mol, 20% of their mean size", "signs": "agree"}, "of_which_zero_point_kJ_mol": 0.9, "reaction_entropy_at_298_K_J_mol_K": -4.2, "ωB97M-V_reaction_free_energy_at_1_bar_kJ_mol": {"100 °C": -14.0, "200 °C": -13.5, "300 °C": -13.0, "400 °C": -12.4}, "paths": [{"whole_spin": "singlet", "tries": 88, "path": "The lowest found. A lower one may exist.", "stages": [{"no_barrier": "On the potential the free reactants can fall together into an intermediate with both the old and the new bonds with no barrier. ωB97X-D3(BJ) single points at 23 places on that approach, from +3 to -261 kJ/mol over those molecules in their lowest spins, show none over 4 kJ/mol, though one between two of them wouldn't show, and that functional and basis tend to bind more than ωB97M-V does."}, {"no_barrier": "On the potential the free products can fall together into an intermediate with both the old and the new bonds with no barrier. ωB97X-D3(BJ) single points at 23 places on that approach, from +3 to -243 kJ/mol over those molecules in their lowest spins, show none over 4 kJ/mol, though one between two of them wouldn't show, and that functional and basis tend to bind more than ωB97M-V does."}], "lowest_complexes_found": [{"what": "an intermediate with both the old and the new bonds", "enthalpy_over_the_free_reactants_at_298_K_kJ_mol": {"ωB97M-V": -226.8, "PW6B95-D3(BJ)": -229.2, "PBE0-D3(BJ)": -227.8, "r²SCAN-D4": -226.2, "range": "3.0 kJ/mol, 1% of their mean size", "signs": "agree"}, "entropy_at_298_K_J_mol_K": -200.6, "parting": ["Al–O 1.86 Å, order 0.61", "Al–Cl 2.23 Å, order 0.77"], "forming": ["Al–Cl 2.35 Å, order 0.54", "Al–O 1.80 Å, order 0.76"], "charge_on_the_first_reactants_atoms_e": 0.1}, {"what": "the reactants' complex", "enthalpy_over_the_free_reactants_at_298_K_kJ_mol": {"ωB97M-V": -115.7, "PW6B95-D3(BJ)": -122.0, "PBE0-D3(BJ)": -124.1, "r²SCAN-D4": -121.4, "range": "8.4 kJ/mol, 7% of their mean size", "signs": "agree"}, "entropy_at_298_K_J_mol_K": -201.6, "parting": ["Al–O 1.68 Å, order 1.22", "Al–Cl 2.24 Å, order 0.73"], "forming": ["Al–Cl 2.30 Å, order 0.60", "Al–O 3.75 Å, order 0.00"], "other_bonds_between_the_two": ["Al–Al 2.78 Å, order 0.15", "C–Al 2.04 Å, order 0.75"], "charge_on_the_first_reactants_atoms_e": 0.09}]}], "rates": {"no_saddle": "The methods enter only by the reaction's free energy, so their agreement says nothing of the rate's error.", "°C": [100, 200, 300, 400], "log10_rate_constant_cm3_per_molecule_and_s": {"hard spheres": [-9.6, -9.5, -9.5, -9.5]}, "ωB97M-V_log10_chance_per_collision": [0.0, 0.0, 0.0, 0.0], "ωB97M-V_limited_at_300_°C_by": "the reactants' meeting, so this is only a ceiling, and the need to line up can make the real rate far lower"}, "doubts": ["Some of these results are doubtful; see the notes after them."], "notes_on_the_results": {"doubts": ["At 100 °C and 1 bar a complex's free energy in ωB97M-V is 138 kJ/mol under both the free reactants' and the products'. So once collisions have cooled it the pair can be held there, and the products may come far more slowly than this rate, which counts only free reactants."]}, "run_times": ["search over shapes, conformers and spins, with the learned potential OrbMol-v2, 4 runs (4 to 20 atoms): 13 to 70 s each on 4 vCPUs (AMD EPYC).", "ωB97X-D3(BJ) relaxations and vibrations, and single points in four functionals, in PySCF, 2 runs (14 to 20 atoms): 726 to 777 s each on 8 vCPUs (AMD EPYC, Intel Xeon).", "ωB97X-D3(BJ) relaxations and vibrations, and single points in four functionals, in PySCF, 2 runs (4 to 10 atoms): 68 to 141 s each on 4 vCPUs (AMD EPYC).", "search for a reaction's path, with the learned potential OrbMol-v2 (24 atoms): 943 s on 16 vCPUs (AMD EPYC).", "ωB97X-D3(BJ) single points along a path, in PySCF, 2 runs (24 atoms): 425 to 532 s each on 16 vCPUs (AMD EPYC).", "ωB97X-D3(BJ) relaxation of a complex, its vibrations, and single points in four functionals, in PySCF, 2 runs (24 atoms): 2,229 to 2,696 s each on 16 vCPUs (AMD EPYC, Intel Xeon).", "CCSD(T) in a triple-zeta basis, and MP2 in that and a quadruple-zeta one, in PySCF, 2 runs (14 to 20 atoms): 1,436 to 2,099 s each on 16 vCPUs (AMD EPYC, Intel Xeon).", "CCSD(T) in a triple-zeta basis, and MP2 in that and a quadruple-zeta one, in PySCF (4 atoms): 81 s on 4 vCPUs (AMD EPYC).", "CCSD(T) in a triple-zeta basis, and MP2 in that and a quadruple-zeta one, in PySCF (10 atoms): 167 s on 8 vCPUs (AMD EPYC)."]}